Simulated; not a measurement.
{"formula": "FrYSe4", "space_group": "P4/nbm", "property": "electric field gradients and quadrupole couplings", "method": {"name": "r²SCAN+rVV10", "program": "dft", "known_error": "In our tests on 74 crystals, 83 quadrupole couplings of various elements lay typically 10% from the measured ones, and within 25% four times in five, though small ones can be far off."}, "notes": ["The gradients are for atoms at rest. Vzz is the tensor's principal value of largest size.", "We haven't compared a gradient at Fr with measurement, so the known error doesn't cover it.", "The values leave out spin–orbit coupling.", "The remaining notes are on the crystal's structure and ground state.", "Nearly all the compounds of Fr from which the hull is built are copies of like elements' compounds, so a missing competing phase is likelier than usual."], "caution": "The crystal's structure or ground state is in some doubt; see the notes after the results.", "values": {"sites": {"Fr": {"Vzz_1e21_V_per_m2": -27.5, "asymmetry": 0.0, "Vzz_axis": "along c"}, "Y": {"Vzz_1e21_V_per_m2": 1.88, "asymmetry": 0.0}, "Se": {"Vzz_1e21_V_per_m2": 54.7, "asymmetry": 0.09}}}, "structure": {"origin_choice": 2, "cell": {"a": 6.277, "c": 9.078}, "sites": [["Fr", "2a", 0.25, 0.25, 0], ["Y", "2b", 0.25, 0.25, 0.5], ["Se", "8m", 0.1148, 0.8852, 0.3128]], "relaxed_in": "r²SCAN+rVV10", "starting_structure": "a guess, made by putting other elements into another crystal's structure, with its cell estimated from like compounds, by learned potentials and a fit to DFT's volumes"}, "ground_state": {"method": "r²SCAN+rVV10", "program": "dft", "energy_above_hull_meV_per_atom": 0, "magnetic_order": "none"}, "notes_on_the_results": {"notes": ["The remaining notes are on the crystal's structure and ground state.", "At its size, the gap in r²SCAN+rVV10 is typically 20 to 40% too narrow, by our tests, and can be under half the real one."]}, "run_times": {"this_property": ["r²SCAN+rVV10 single point with electric field gradients (12 atoms, 100 k-points): 26 s on 4 vCPUs (Intel Xeon)."]}}